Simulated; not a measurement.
{"material": "F-43m AlSb(110) on Fm-3m GeTe(100)", "family": "junctions of semiconductors and insulators", "design": {"substrate": "GeTe Fm-3m", "film": "AlSb", "fit": 1}, "method": "One abrupt interface between two stoichiometric slabs in vacuum, at 0 K, with the film strained to the substrate. Indices are on the axes of each space group's standard setting. Each crystal was relaxed beforehand in r²SCAN+rVV10 in VASP. The learned potential PET-MAD ranked its faces and endings, and with D3 chose the arrangement, and but for magnetic metals and some other magnets set the film's thinning and inner displacements and each slab's far face, which DFT holds as they are. r²SCAN+rVV10 in our DFT code (PAW, 480 eV, dipole correction) relaxed up to 6 Å on each side of the interface, and the same atoms of each slab alone, for up to three pairs of endings. The values are those of the pair with the highest work of separation less the cost of its two cuts, which is the potential's less what the bare slabs gain in DFT. Band edges are those of the unstrained bulk crystals in HSE06, plus any spin–orbit shift from r²SCAN in VASP, lined up by the atoms' potentials in each slab's middle, and followed to the interface along any field there.", "check_against_measurements": {"summary": "The valence offsets were compared with published measurements on 103 pairs, whatever face was measured, and the conduction offsets on 40, many of them derived from measured gaps. They were 0.91 and 0.93 eV off (root mean square). Half of the valence offsets were within 0.38 eV, but 19 missed by over 1 eV, and the worst by 3.9 eV. Sorted afterwards, those with a face that is said to be made neutral by a partly filled plane, or with a warning of a field, did no better than predicting no change, and those with a gap of over 6 eV were about 1.2 eV off. The work and the dipole are unchecked. About a fifth of the library was added after this comparison: most of its magnets, ordered alloys and semimetals, every crystal of over 24 atoms, and those with Pr, Nd or a noble gas.", "properties": {"valence offset": {"bar": "missed, with a mean error in a change of 0.92 eV, against a bar of 0.35 and 1.76 for predicting no change", "least_change_taken_as_resolved": "0.95 eV"}, "conduction offset": {"bar": "missed, with a mean error in a change of 0.70 eV, against a bar of 0.35 and 1.42 for predicting no change", "least_change_taken_as_resolved": "0.95 eV"}}}, "known_limit": "Our DFT code often warns that a k-mesh, which is shifted off Γ, lacks the crystal's symmetry. For 107 bulk crystals with that warning, the HSE06 gaps were within 0.1 eV of VASP's. Its effect on the slabs is untested.", "warnings": ["Spin–orbit coupling may close or invert GeTe's gap, which these edges don't allow for, so they may be out by a few tenths of an eV.", "Nothing tests how far the two crystals would react in time, or whether this interface could be grown. Other faces, endings or oxygen contents can give very different values."], "substrate": {"formula": "GeTe", "space_group": "Fm-3m", "lattice_lengths_A": [5.945, 5.945, 5.945], "face": "(100)", "cells_in_the_ending": 1, "outer_planes_before_relaxing": "GeTe, GeTe at 3.0 Å", "on_the_relaxed_bare_face": "each element's outermost atom lies at a depth of 0.0 Å for Te and 0.2 Å for Ge", "hse06_gap_eV": 0.28, "r2scan_rvv10_gap_without_spin_orbit_coupling_eV": 0.12, "spin_orbit_coupling_included": true, "bare_ionisation_energy_eV": 4.28, "bare_electron_affinity_eV": 4.0}, "film": {"formula": "AlSb", "space_group": "F-43m", "lattice_lengths_A": [6.165, 6.165, 6.165], "face": "(110)", "cells_in_the_ending": 1, "outer_planes_before_relaxing": "AlSb, AlSb at 2.2 Å", "on_the_relaxed_bare_face": "each element's outermost atom lies at a depth of 0.0 Å for Sb and 0.8 Å for Al", "note": "The lattice lengths are the unstrained crystal's, and the bare levels the strained film's.", "hse06_gap_eV": 1.55, "r2scan_rvv10_gap_without_spin_orbit_coupling_eV": 1.45, "spin_orbit_coupling_included": true, "bare_ionisation_energy_eV": 5.02, "bare_electron_affinity_eV": 3.47}, "fit": "2 cells of AlSb(110) on 3 of GeTe(100), with [1-10] along [011], in 53.0 Å² and 92 atoms; the film is strained by +2.3% and −3.6% in the plane and −0.1% along its normal", "values": {"valence_offset_eV": -0.41, "conduction_offset_eV": 0.86, "work_of_separation_J_per_m2": 0.66, "shortest_distance_across_A": 2.69, "interface_dipole_eV": 0.33, "alignment": "straddling (type I), with the lower conduction edge in GeTe and the higher valence edge in GeTe"}, "standard_errors": {}, "definitions": {"valence_offset_eV": "The film's valence edge less the substrate's.", "conduction_offset_eV": "The film's conduction edge less the substrate's.", "work_of_separation_J_per_m2": "The energy to part the interface into two relaxed slabs, with the film still strained.", "shortest_distance_across_A": "The shortest distance between an atom of the substrate and one of the film.", "interface_dipole_eV": "How far joining raises the film's levels against the substrate's, from where a common vacuum level puts them."}, "search": ["the learned potential PET-MAD, with D3's dispersion, relaxed 32 placings, and has a work of separation of 0.66 J/m² for this one", "GeTe ends, before relaxing and in one cell of its face, in GeTe, GeTe at 3.0 Å", "AlSb ends, before relaxing and in one cell of its face, in AlSb, AlSb at 2.2 Å"], "other_endings": [], "bonding": "shortest distance across 2.69 Å (Al–Te, the film's atom first); contacts within 1.17 times their covalent radii and 0.7 Å of both atoms' shortest: Al–Te 3.8 per nm² at 2.69–2.75 Å, Sb–Ge 3.8 per nm² at 2.75–2.78 Å", "structure": {"cell_A": [[4.204, 0.0, 0.0], [0.0, 12.611, 0.0], [0.0, 0.0, 60.48]], "symbols": "Ge Te Ge Te Ge Te Ge Te Ge Te Ge Te Ge Te Ge Te Ge Te Ge Te Ge Te Ge Te Ge Te Ge Te Ge Te Ge Te Ge Te Ge Te Ge Te Ge Te Ge Te Ge Te Ge Te Ge Te Al Sb Al Sb Al Sb Al Sb Al Sb Al Sb Al Sb Al Sb Al Sb Al Sb Al Sb Al Sb Al Sb Al Sb Al Sb Al Sb Al Sb Al Sb Al Sb Al Sb Al Sb Al Sb", "substrate_atoms": 48, "positions_from_the_learned_potential_A": [[2.1, 2.27, 7.55], [0.0, 12.49, 7.38], [4.2, 0.09, 10.21], [2.1, 2.0, 10.33], [2.1, 2.1, 13.35], [0.0, 0.0, 13.35], [0.0, 0.0, 16.33], [2.1, 2.1, 16.33], [2.1, 2.1, 19.3], [0.0, 0.0, 19.3], [0.0, 0.0, 22.27], [2.1, 2.1, 22.27], [2.11, 1.91, 25.13], [0.01, 0.09, 25.22], [0.01, 12.46, 28.78], [2.11, 2.36, 28.32], [2.1, 6.47, 7.55], [0.0, 4.08, 7.38], [4.2, 4.3, 10.21], [2.1, 6.2, 10.33], [2.1, 6.31, 13.35], [0.0, 4.2, 13.35], [0.0, 4.2, 16.33], [2.1, 6.31, 16.33], [2.1, 6.31, 19.3], [0.0, 4.2, 19.3], [0.0, 4.2, 22.27], [2.1, 6.31, 22.27], [2.1, 6.23, 25.33], [0.01, 4.31, 25.31], [0.01, 4.18, 28.08], [2.11, 6.37, 28.12], [2.1, 10.68, 7.55], [0.0, 8.29, 7.38], [4.2, 8.5, 10.21], [2.1, 10.41, 10.33], [2.1, 10.51, 13.35], [0.0, 8.41, 13.35], [4.2, 8.41, 16.33], [2.1, 10.51, 16.33], [2.1, 10.51, 19.3], [4.2, 8.41, 19.3], [0.0, 8.41, 22.27], [2.1, 10.51, 22.27], [2.1, 10.34, 25.13], [0.01, 8.46, 25.17], [0.01, 8.13, 28.38], [2.12, 10.62, 28.97], [2.11, 2.3, 52.27], [0.01, 0.99, 53.1], [0.01, 12.28, 50.77], [2.11, 10.66, 50.63], [2.11, 2.78, 48.48], [0.01, 1.16, 48.52], [0.01, 12.25, 46.32], [2.11, 10.64, 46.32], [2.11, 2.79, 44.15], [0.01, 1.19, 44.15], [0.01, 12.25, 41.97], [2.11, 10.64, 41.97], [2.11, 2.79, 39.79], [0.01, 1.19, 39.79], [0.01, 12.25, 37.61], [2.11, 10.64, 37.61], [2.11, 2.9, 35.36], [0.01, 1.32, 35.53], [0.01, 12.22, 33.55], [2.11, 10.69, 33.52], [2.12, 2.44, 31.05], [0.01, 0.91, 31.3], [2.11, 8.6, 52.27], [0.01, 7.3, 53.1], [0.01, 5.98, 50.77], [2.11, 4.35, 50.63], [2.11, 9.08, 48.48], [0.01, 7.46, 48.52], [0.01, 5.95, 46.32], [2.11, 4.34, 46.32], [2.11, 9.1, 44.15], [0.01, 7.49, 44.15], [0.01, 5.95, 41.97], [2.11, 4.34, 41.97], [2.11, 9.1, 39.79], [0.01, 7.49, 39.79], [0.01, 5.95, 37.61], [2.11, 4.34, 37.61], [2.11, 8.99, 35.52], [0.01, 7.39, 35.38], [0.01, 5.93, 33.1], [2.11, 4.32, 33.02], [2.11, 9.31, 31.31], [0.01, 7.75, 31.14]], "relaxed_positions_A": [[2.1, 2.27, 7.55], [0.0, 12.49, 7.38], [4.2, 0.09, 10.21], [2.1, 2.0, 10.33], [2.1, 2.1, 13.35], [0.0, 0.0, 13.35], [0.0, 0.0, 16.33], [2.1, 2.1, 16.33], [2.1, 2.1, 19.3], [0.0, 0.0, 19.3], [0.0, 0.0, 22.27], [2.1, 2.1, 22.27], [2.1, 1.91, 25.11], [0.0, 0.02, 25.21], [0.01, 12.46, 28.7], [2.11, 2.29, 28.29], [2.1, 6.47, 7.55], [0.0, 4.08, 7.38], [4.2, 4.3, 10.21], [2.1, 6.2, 10.33], [2.1, 6.31, 13.35], [0.0, 4.2, 13.35], [0.0, 4.2, 16.33], [2.1, 6.31, 16.33], [2.1, 6.31, 19.3], [0.0, 4.2, 19.3], [0.0, 4.2, 22.27], [2.1, 6.31, 22.27], [2.1, 6.23, 25.33], [0.0, 4.24, 25.27], [0.01, 4.13, 28.02], [2.11, 6.32, 28.13], [2.1, 10.68, 7.55], [0.0, 8.29, 7.38], [4.2, 8.5, 10.21], [2.1, 10.41, 10.33], [2.1, 10.51, 13.35], [0.0, 8.41, 13.35], [4.2, 8.41, 16.33], [2.1, 10.51, 16.33], [2.1, 10.51, 19.3], [4.2, 8.41, 19.3], [0.0, 8.41, 22.27], [2.1, 10.51, 22.27], [2.1, 10.36, 25.09], [0.0, 8.44, 25.18], [0.01, 8.11, 28.35], [2.11, 10.58, 28.89], [2.11, 2.29, 52.26], [0.01, 0.99, 53.09], [0.02, 12.28, 50.77], [2.12, 10.65, 50.62], [2.12, 2.77, 48.47], [0.01, 1.15, 48.51], [0.01, 12.25, 46.32], [2.11, 10.64, 46.32], [2.11, 2.79, 44.14], [0.01, 1.18, 44.14], [0.01, 12.25, 41.96], [2.11, 10.64, 41.96], [2.11, 2.79, 39.78], [0.01, 1.18, 39.78], [0.01, 12.25, 37.6], [2.11, 10.64, 37.6], [2.11, 2.89, 35.34], [0.01, 1.3, 35.52], [0.01, 12.22, 33.53], [2.11, 10.68, 33.49], [2.11, 2.42, 31.04], [0.01, 0.88, 31.25], [2.11, 8.6, 52.26], [0.01, 7.29, 53.09], [0.02, 5.97, 50.77], [2.12, 4.35, 50.62], [2.12, 9.07, 48.47], [0.01, 7.46, 48.51], [0.01, 5.94, 46.32], [2.11, 4.33, 46.32], [2.11, 9.09, 44.14], [0.01, 7.48, 44.14], [0.01, 5.94, 41.96], [2.11, 4.33, 41.96], [2.11, 9.09, 39.78], [0.01, 7.48, 39.78], [0.01, 5.94, 37.6], [2.11, 4.33, 37.6], [2.11, 8.99, 35.49], [0.01, 7.38, 35.37], [0.01, 5.94, 33.07], [2.11, 4.31, 33.0], [2.11, 9.31, 31.26], [0.01, 7.74, 31.1]], "largest_force_eV_per_A": 0.073}, "run_times": ["structure search with the learned potential PET-MAD and D3 (92 atoms): 127 s on 16 vCPUs (AMD EPYC).", "r²SCAN+rVV10 potentials and edges of a bulk crystal in our DFT code, 2 runs (2 atoms): 3 to 8 s each on 16 vCPUs (AMD EPYC).", "HSE06 band edges of a bulk crystal in our DFT code, 2 runs (2 atoms): 5 to 15 s each on 16 vCPUs (AMD EPYC).", "r²SCAN+rVV10 relaxation of a slab in our DFT code, 3 runs (44 to 92 atoms): 41 to 215 s each on 16 vCPUs (AMD EPYC, Intel Xeon).", "r²SCAN+rVV10 single point of a slab in our DFT code, 3 runs (44 to 92 atoms): 37 to 96 s each on 16 vCPUs (AMD EPYC, Intel Xeon)."]}